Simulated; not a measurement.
{"formula": "Fr2Cl13", "space_group": "P-1", "property": "magnetic ground state among collinear orders", "method": {"name": "r²SCAN+rVV10", "program": "dft", "known_error": "On oxides and halides that come out as metals without a U in our tests, it told rightly whether a magnet has a net moment or is an antiferromagnet in 25 of 44, and gave moments to 32 of 38 that have no magnetic order."}, "notes": ["The values leave out spin–orbit coupling.", "Nearly all the compounds of Fr from which the hull is built are copies of like elements' compounds, so a missing competing phase is likelier than usual.", "DFT overbinds the Cl₃⁻ ion. In our test of the free ion, Cl⁻ and Cl₂ bind by 1.07 eV in CCSD(T), but by 1.50 in r²SCAN and 1.29 in HSE06. So a crystal that holds it can seem more stable than it is, by about that difference for each ion. In our tests on three salts of Br₃⁻ and I₃⁻, which are measured from the solid halogens, r²SCAN and HSE06 differed by under 0.1 eV, against 0.6 to 0.7 for those of F₃⁻."], "caution": "Some of these results are doubtful; see the notes after them.", "structure": {"cell": {"a": 6.957, "b": 7.146, "c": 10.493, "alpha": 103.92, "beta": 106.45, "gamma": 92.16}, "sites": [["Fr", "2i", 0.3089, 0.0944, 0.7733], ["Cl", "1a", 0, 0, 0], ["Cl", "2i", 0.0744, 0.2628, 0.4871], ["Cl", "2i", 0.1159, 0.7536, 0.0964], ["Cl", "2i", 0.2448, 0.7292, 0.4694], ["Cl", "2i", 0.3213, 0.6493, 0.9151], ["Cl", "2i", 0.507, 0.6022, 0.7893], ["Cl", "2i", 0.4137, 0.2323, 0.4816]], "relaxed_in": "r²SCAN+rVV10", "starting_structure": "a guess, made by putting other elements into another crystal's structure, with its cell estimated from like compounds, by learned potentials and a fit to DFT's volumes"}, "values": {"magnetic_order": "none", "kind_of_order_is_decided_in_this_method": false, "net_moment_μB_per_formula_unit": 0.0}, "ground_state": {"method": "r²SCAN+rVV10", "program": "dft", "energy_above_hull_meV_per_atom": 86}, "notes_on_the_results": {"notes": ["A second start reached a lower form with another magnetic state, so the kind of order isn't decided.", "The crystal's relaxation moved far from the starting structure.", "Started from a learned potential's guess instead, DFT relaxes the crystal into another form, with space group P-1 and 30.92 Å³ per atom, which is 16 meV per atom lower, and which the energy above the hull doesn't count. That form is ferromagnetic, with moments of up to 0.23 μB within atomic spheres.", "No moments survive from a start with parallel spins.", "In our runs, under 1% of the halogen-rich crystals that began from a measured structure were metals without moments. So the real crystal may distort, split its valences or take moments, and have a gap, though HSE06 seldom opened one in such a metal's own structure."]}}